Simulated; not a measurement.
{"property": "ideal tensile strength", "host": "ZnTe", "host_structure": "zinc-blende", "load": "tension along [1 1 0]", "series": ["Ideal strengths of zinc-blende ZnTe", "The ideal strength of zinc-blende crystals in tension along [1 1 0]"], "definition": "The crystal is stretched along [1 1 0], which is z, with its atoms and the other five stresses relaxed. The x axis is along [0 0 1]. The ideal strength is the first peak of the true stress against the engineering strain, along a path that keeps the cell's periodicity and the symmetry that the load leaves. It is an upper bound for a crystal with no defects, and real ones usually fail far below it.", "method": "r²SCAN, PBEsol and RPBE each relaxed the crystal and followed its own path, in VASP 6.6.1 (a patched build), in a cell of 2 atoms with 4,096 k-points and Gaussian smearing of 0.1 eV. All values are from plane waves to 600 eV and the PAW datasets Zn_GW and Te (but Te_GW in HSE06). Stresses were corrected for the basis's Pulay stress. An optimiser of ours relaxed whatever the load's symmetry leaves free, until what was left should change the stress by about 1% or 0.02 GPa, though a point, even the peak, can be some 6% high where the crystal is about to give way. The highest point was then nudged, within that symmetry, and relaxed again more tightly. A fall of under 2% or 0.03 GPa isn't counted as a peak. The peak is the highest calculated point, so its strain can be off by half a step, and its stress can be about 2% low. HSE06 is a single point at r²SCAN's peak, on 125 k-points. Its stress is the slope of its energy along that path, with r²SCAN's change to the finer mesh added, so it only estimates its own peak. The runs had no spin. r²SCAN's path was tested near its highest stress, and further back if it was unstable there. The test took the phonons by finite displacements (Phonopy), at the 16 wavevectors of a supercell of 32 atoms with 32 k-points, and long waves in every direction from the elastic constants under that stress. It misses instabilities at other wavevectors, and any that has healed by that strain. Wavevectors are in the conventional cell's reciprocal vectors. Gaps are those on the k-mesh. There is no spin–orbit coupling, zero-point motion or temperature.", "known_errors": "On the cases calculated so far, the main method missed its check against published measurements, most of them taken from abstracts or at second hand: the limit in tension should be at least the strength of the best whiskers, nanowires and sheets, and was 2.4 times that at the median of 31 axes. But it was over 10% below in 5, mostly fcc metals along [1 1 0], whose measurements are themselves doubtful. Over all, the order was right in 84% of the pairs whose measurements differ by over 30%. In a sample of cases, a finer k-mesh with less smearing moved most peaks by under 1%, but several metals' by up to 7%. Where a curve pauses, the mesh can also decide whether that pause counts as the first peak, and so change the value severalfold. Single points in a second code, our DFT code, on the same structures gave most peak stresses within 2%, and all over 1 GPa within 6%. Where PBEsol's peak was estimated in the same way as HSE06's, as a test, it missed that functional's own by 1% at the median, but by over 10% in a few cases.", "peak_stress_GPa": {"r2SCAN": 7.7, "PBEsol": 7.61, "RPBE": 6.02, "HSE06": 7.78}, "agreement": "The methods span 1.76 GPa, or 24% of their mean size.", "strain_at_the_peak_percent": {"r2SCAN": 27.5, "PBEsol": 25.0, "RPBE": 25.0}, "how_the_path_ends": {"r2SCAN, PBEsol and RPBE": "The stress passes through a smooth peak."}, "earlier_instability": "In r²SCAN no tested phonon or long wave is clearly unstable at a strain of 20.0%, where the stress is 96% of its highest.", "peak_stress_over_modulus_under_this_load_r2SCAN": 0.113, "unstrained_crystal": {"space_group": "F-43m (216)", "conventional_cell_to_which_the_indices_refer": {"r2SCAN": {"a_ang": 6.116}, "PBEsol": {"a_ang": 6.069}, "RPBE": {"a_ang": 6.266}}, "modulus_under_this_load_from_the_elastic_constants_r2SCAN_GPa": 68, "the_same_from_a_parabola_through_the_path's_first_three_points_r2SCAN_GPa": 69, "structure_r2SCAN": {"cell_ang": [[3.058, -2.162, 2.162], [3.058, 2.162, 2.162], [0.0, 0.0, 4.325]], "atoms_ang": ["Zn 0.000 0.000 0.000", "Te 1.529 0.000 2.162"]}}, "path_r2SCAN": {"columns": ["strain_percent", "stress_GPa", "energy_meV_per_atom", "volume_change_percent", "strain_along_x_percent", "strain_along_y_percent", "the_Zn–Te_bond_that_stretches_most_ang", "gap_eV"], "rows": ["0.0 | 0.01 | 0.0 | 0.0 | 0.0 | 0.0 | 2.648 | 1.78", "1.0 | 0.68 | 0.7 | 0.4 | -0.5 | 0.0 | 2.656 | 1.73", "2.5 | 1.6 | 3.8 | 1.1 | -1.4 | 0.0 | 2.667 | 1.66", "5.0 | 2.99 | 14.0 | 2.1 | -2.8 | 0.0 | 2.689 | 1.54", "7.5 | 4.18 | 29.6 | 3.0 | -4.3 | 0.1 | 2.715 | 1.46", "10.0 | 5.19 | 49.6 | 3.8 | -5.7 | 0.1 | 2.742 | 1.4", "12.5 | 5.96 | 73.1 | 4.4 | -7.5 | 0.3 | 2.77 | 1.37", "15.0 | 6.6 | 99.0 | 5.1 | -9.0 | 0.5 | 2.801 | 1.27", "17.5 | 7.06 | 126.7 | 5.5 | -10.7 | 0.5 | 2.833 | 1.15", "20.0 | 7.4 | 155.5 | 5.9 | -12.4 | 0.7 | 2.865 | 1.05", "22.5 | 7.57 | 184.7 | 5.9 | -14.3 | 0.9 | 2.898 | 0.85", "25.0 | 7.68 | 214.0 | 6.1 | -16.0 | 1.0 | 2.932 | 0.69", "27.5 | 7.7 | 242.8 | 6.1 | -17.6 | 1.0 | 2.969 | 0.56", "30.0 | 7.64 | 271.0 | 5.9 | -19.4 | 1.0 | 3.003 | 0.45", "32.5 | 7.53 | 298.3 | 5.7 | -21.0 | 1.0 | 3.04 | 0.35"]}, "tests_of_stability_r2SCAN": {"columns": ["strain_percent", "lowest_phonon", "stiffness_of_the_softest_long_wave_GPa"], "rows": ["20.0 | 0.31 THz at q = (0, 0, 1) | 3.4"]}, "path_PBEsol_strain_percent_and_stress_GPa": "0.0 0.0; 1.0 0.65; 2.5 1.55; 5.0 2.92; 7.5 4.09; 10.0 5.1; 12.5 5.92; 15.0 6.56; 17.5 7.04; 20.0 7.37; 22.5 7.58; 25.0 7.61; 27.5 7.59; 28.7 7.51; 30.0 7.34", "path_RPBE_strain_percent_and_stress_GPa": "0.0 0.0; 1.0 0.55; 2.5 1.31; 5.0 2.47; 7.5 3.43; 10.0 4.22; 12.5 4.85; 15.0 5.32; 17.5 5.66; 20.0 5.88; 22.5 5.99; 25.0 6.02; 27.5 5.96; 30.0 5.83", "at_the_highest_stress_r2SCAN": {"space_group": "Imm2 (44)", "stresses_xx_yy_zz_yz_xz_xy_GPa_tension_positive": [0.0, -0.04, 7.7, 0.0, 0.0, 0.0], "bonds_in_the_cell_with_their_lengths_unstrained_and_here_ang": ["2 Zn–Te: 2.65 to 2.97", "2 Zn–Te: 2.65 to 2.60"], "structure": {"cell_ang": [[2.519, -2.184, 2.757], [2.519, 2.184, 2.757], [0.0, 0.0, 5.514]], "atoms_ang": ["Zn 0.080 0.000 0.000", "Te 1.180 0.000 2.757"]}}, "gaps_there_on_HSE06's_mesh_eV": {"HSE06": 1.18, "r2SCAN": 0.81}, "run_times": ["r²SCAN relaxation of the crystal, in VASP (2 atoms): 253 s on 16 vCPUs (AMD EPYC).", "r²SCAN relaxations along the path, in VASP, 2 runs (2 atoms): 447 to 1,261 s each on 16 vCPUs (AMD EPYC).", "HSE06 single point at the peak, in VASP (2 atoms): 359 s on 32 vCPUs (AMD EPYC).", "r²SCAN single point at the peak, in VASP (2 atoms): 21 s on 16 vCPUs (Intel Xeon).", "r²SCAN phonons and stiffness of the unstrained crystal, in VASP (32 atoms): 2,783 s on 32 vCPUs (Intel Xeon).", "r²SCAN phonons and stiffness of the strained crystal, in VASP (32 atoms): 3,248 s on 32 vCPUs (Intel Xeon).", "PBEsol relaxation of the crystal, in VASP (2 atoms): 38 s on 16 vCPUs (AMD EPYC).", "PBEsol relaxations along the path, in VASP (2 atoms): 715 s on 16 vCPUs (AMD EPYC).", "RPBE relaxation of the crystal, in VASP (2 atoms): 32 s on 16 vCPUs (AMD EPYC).", "RPBE relaxations along the path, in VASP (2 atoms): 478 s on 16 vCPUs (AMD EPYC)."]}